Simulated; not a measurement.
{"series": "Thermal ALD on Cu(111) with O2", "what_changes": "the metal's precursor", "about": "These values are gathered from the members' own records, and the series may have further members that aren't given here. A pair of members is compared in the methods that have both. The methods disagree on it if two put it in opposite orders, each by more than any stated margin, and it's otherwise too close to tell if one is within that margin. Signs are counted likewise. A percentage is null where the mean size is within the margin. Agreement between methods doesn't show that they're right.", "quantities": [{"quantity": "the lowest temperature at which the film grows, limited or not, in K", "methods_and_checks": ["Our own mean-field simulations of thermal ALD on one face of the film, every 25 °C from 50 to 650 °C, with rate constants from plane-wave DFT: rev-vdW-DF2's structures and vibrations, and each functional's single points. Doses are 10 Pa of the precursor for 2 s and 100 Pa of each co-reactant for 10 s. optB88-vdW is close kin to rev-vdW-DF2, and RPBE has no dispersion, which can give a molecule a false barrier to landing. The model has only the film's own surface and buries free carbon only where a quantity says so, so it can miss the decomposition that ends a real window. It assumes that by-products never return, so that an uphill cycle can run, that a dose of Si or B limits itself, and that just one layer of a compound film can react in a cycle, and mixes freely. It also assumes that H and a co-reactant's own species don't crowd the precursor's, though in DFT's layers they do. Many windows rest on that, so a note gives rev-vdW-DF2's value with shared crowding where it differs. Each cycle has its own list of steps, whose choice can change a carbon-bearing precursor's growth hundreds of times, and decide whether there is any. A full layer can jam, since a step's products need their whole size in it, which can give a false lack of growth. Growth can be very sensitive to those sizes: making one residue 7% smaller cut one cycle's a hundredfold, and giving fragments that differ only in H their own sizes, in place of one, moved some onsets by over 200 K, in several functionals alike. Growth counts as the film's where it's near its composition, the precursor doesn't go on depositing with its residues, and no one foreign solid stays favoured, with over one atom a nm² of its foreign elements on the face, through all the doses (in unlimited growth, the precursor's) of the last cycle, or of most of the last ones where they swing. One usually is after some dose, so a real film may be impure. Growth doesn't count as self-limited where a longer dose of the precursor, or of a co-reactant with Al or Zn, was found to raise the deposit steeply, to several layers. All four functionals put every checked deposition from a halide, a carbonyl or RuO4 too far uphill, by about half of its enthalpy's mean size, so a lack of growth, or etching, may be false even where they agree. This model missed our pass mark against published processes (70% of each outcome right, and temperatures within 50 K, better than guessing their median and 75% in order). So did an earlier version, whose cases guided its changes. It ran at its own doses, on flat faces, and is fitted to no case, but wasn't built blind to any. Growth counted, self-limited or not, at any temperature that the paper tried, unless one foreign solid stayed favoured. The figures are rev-vdW-DF2's. Its new cases are too few for a pass. Of 6 processes that grew the metal, it grew it in 3, but all of those are just old cases with one more dose. In 6 that grew an oxide or a nitride, it grew no metal, but nothing else either. For 7 precursors, its temperatures of decomposition were a mean 219 K from the published ones (42% of the absolute temperature; +162 K with its sign), or 120 K (23%; +40 K) if their carbon can become graphite, against 85 K for guessing their median. Many of the published ones are only upper bounds, and one is disputed. On the old cases, which are no test of the changes, it grew the metal in 19 of the 24 that did (RPBE in 4, and rev-vdW-DF2 in 2 if every adsorbate crowds every other), and wrongly in 3 of the 11 that didn't. It was off by 78 K (16%; +58 K) in 18 lowest reported temperatures of growth, against 47 K for guessing, and by 267 K (50%; +255 K) in 8 of decomposition, or 126 K (24%; +37 K) with graphite, against 86 K. Temperatures outside 50 to 650 °C count as those ends, and without graphite 9 of the 15 precursors didn't decompose below 650 °C. Most of the processes that grew the metal burn the ligands of Ru, Rh or Ir, and none confirms the model's growth from a chloride, or of a silicide or an aluminide. The model also missed our pass mark on published processes for Co, Cu, Ni, Pt, W and four nitrides, with no silicide or aluminide among them. They were listed beforehand, but the model was then changed after runs on closely related cycles, and a few weren't calculated. In rev-vdW-DF2 it grew the metal in 13 of 15 that did (7 if every adsorbate crowds every other, and 4 in RPBE), though two of those were only a Cu precursor's own decomposition. The count stayed at 13 until more of nitrogen's steps were added, which made it 14, but that came after these results had been seen, so the gain is no test. It grew the metal in just 2 of 12 more that had been set aside as poorer tests. It grew a conducting nitride in 2 of 10 that did, and only from 450 °C. Of 28 that gave an oxide, another nitride or nothing, it wrongly grew the conductor in 11 (4 with that crowding), and nothing in 14. With O₂ or O₃ as the only co-reactant, all 12 processes of Co, Cu, Ni and W really gave oxides, but it gave the metal in 7. It was off by a mean 122 K (23% of the absolute temperature; +89 K with its sign) in 11 lowest reported temperatures of growth, most of all on the nitrides, against 79 K for guessing their median. In 11 temperatures of decomposition, many only bounds and none on Cu or Ni, it was off by 264 K (51%; +264 K), or 135 K (26%; +84 K) with graphite, against 66 K. Those figures count as 650 °C the 2 that didn't grow below that, and the 7 that didn't decompose (1 with graphite)."], "members": [{"member": "Cu(P(CH3)3)(acac)", "note": "None up to 923 K in rev-vdW-DF2 and RPBE. The cycles already deposit from 348 K in rev-vdW-DF2 (solid C), 348 K in r²SCAN+rVV10 (solid C) and 348 K in optB88-vdW (solid C), and only the favouring of that solid keeps this from counting. How much of it would form wasn't calculated. With O2 or O3 alone, all 12 checked published processes of Co, Cu, Ni and W gave oxides, which can't grow in these cycles, so the growth of metallic Cu is probably false. At 200 °C in r²SCAN+rVV10 the deposit rises in step with the precursor's dose, though the precursor alone deposits almost nothing. That run has only the shared steps, and may crowd the precursor's own O, N or Si differently, so either result may be false. The precursor's carbon has no sink in the model's main runs, so any that stays shuts the face, and limits the growth by assumption. A lack of deposition by the precursor alone, or a window's upper end, is therefore no sign that it's stable. In the other limit, if its carbon can also become graphite with no barrier, which may be too easy, the precursor alone first goes on depositing at 50 °C in rev-vdW-DF2. Only bare C atoms and chains become graphite, so any other fragments can jam the face, and delay that by over 100 K. Near or below the simulated amounts of O*, DFT's layers rebuild the face or react, so their saturation is unsure, and a real face may go on reacting.", "r²SCAN+rVV10": 473.0, "optB88-vdW": 423.0}, {"member": "Cu(P(CH3)3)Cp", "note": "None up to 923 K in RPBE. With shared crowding, 698 K. The cycles already deposit from 398 K in rev-vdW-DF2 (solid C), 423 K in r²SCAN+rVV10 (solid C) and 423 K in optB88-vdW (solid C), and only the favouring of that solid keeps this from counting. How much of it would form wasn't calculated. At 300 °C rev-vdW-DF2 favours solid C after Cu(P(CH3)3)Cp, by 1.86 eV an atom; and CuO after O2, by 0.33 eV an atom. The model keeps such atoms on top, for another dose to remove, so a real film may be less pure, or that solid. With O2 or O3 alone, all 12 checked published processes of Co, Cu, Ni and W gave oxides, which can't grow in these cycles, so the growth of metallic Cu is probably false. As the precursor lands, a ligand already lets go of much of its hold on the metal, so its binding includes that, and its first barriers aren't those of the whole molecule. Whether a search finds such a form is partly chance, and can make similar precursors' binding differ by over 2 eV. The precursor's carbon has no sink in the model's main runs, so any that stays shuts the face, and limits the growth by assumption. A lack of deposition by the precursor alone, or a window's upper end, is therefore no sign that it's stable. In the other limit, if its carbon can also become graphite with no barrier, which may be too easy, the precursor alone first goes on depositing at 400 °C in rev-vdW-DF2. Only bare C atoms and chains become graphite, so any other fragments can jam the face, and delay that by over 100 K. Near or below the simulated amounts of O*, DFT's layers rebuild the face or react, so their saturation is unsure, and a real face may go on reacting.", "rev-vdW-DF2": 473.0, "r²SCAN+rVV10": 498.0, "optB88-vdW": 473.0}, {"member": "Cu(acac)2", "note": "None up to 923 K in RPBE. With shared crowding, none. The cycles already deposit from 348 K in rev-vdW-DF2 (solid C), 373 K in r²SCAN+rVV10 (solid C) and 373 K in optB88-vdW (solid C), and only the favouring of that solid keeps this from counting. How much of it would form wasn't calculated. At 225 °C rev-vdW-DF2 favours solid C after Cu(acac)2, by 1.48 eV an atom; and CuO after O2, by 0.36 eV an atom. The model keeps such atoms on top, for another dose to remove, so a real film may be less pure, or that solid. With O2 or O3 alone, all 12 checked published processes of Co, Cu, Ni and W gave oxides, which can't grow in these cycles, so the growth of metallic Cu is probably false. At 275 to 325 °C in rev-vdW-DF2; 300 to 350 °C in r²SCAN+rVV10; 325 to 350 °C in optB88-vdW the deposit rises in step with the precursor's dose, though the precursor alone deposits almost nothing. That run has only the shared steps, and may crowd the precursor's own O, N or Si differently, so either result may be false. As the precursor lands, a ligand already lets go of much of its hold on the metal, so its binding includes that, and its first barriers aren't those of the whole molecule. Whether a search finds such a form is partly chance, and can make similar precursors' binding differ by over 2 eV. The precursor's carbon has no sink in the model's main runs, so any that stays shuts the face, and limits the growth by assumption. A lack of deposition by the precursor alone, or a window's upper end, is therefore no sign that it's stable. In the other limit, if its carbon can also become graphite with no barrier, which may be too easy, the precursor alone first goes on depositing at 450 °C in rev-vdW-DF2. Only bare C atoms and chains become graphite, so any other fragments can jam the face, and delay that by over 100 K. Near or below the simulated amounts of O*, DFT's layers rebuild the face or react, so their saturation is unsure, and a real face may go on reacting.", "rev-vdW-DF2": 373.0, "r²SCAN+rVV10": 423.0, "optB88-vdW": 398.0}, {"member": "Cu(dmap)2", "note": "None up to 923 K in RPBE. With shared crowding, 698 K. The cycles already deposit from 498 K in r²SCAN+rVV10 (solid C) and 398 K in optB88-vdW (solid Cu3N), and only the favouring of that solid keeps this from counting. How much of it would form wasn't calculated. At 150 °C rev-vdW-DF2 favours solid CuO after O2, by 0.31 eV an atom. The model keeps such atoms on top, for another dose to remove, so a real film may be less pure, or that solid. Published ALD with this precursor runs at 80 to 175 °C, so any deposition by itself there, and the unlimited growth that follows from it, are probably false. With O2 or O3 alone, all 12 checked published processes of Co, Cu, Ni and W gave oxides, which can't grow in these cycles, so the growth of metallic Cu is probably false. As the precursor lands, a ligand already lets go of much of its hold on the metal, so its binding includes that, and its first barriers aren't those of the whole molecule. Whether a search finds such a form is partly chance, and can make similar precursors' binding differ by over 2 eV. The precursor's carbon has no sink in the model's main runs, so any that stays shuts the face, and limits the growth by assumption. A lack of deposition by the precursor alone, or a window's upper end, is therefore no sign that it's stable. In the other limit, if its carbon can also become graphite with no barrier, which may be too easy, the precursor alone first goes on depositing at 50 °C in rev-vdW-DF2. Only bare C atoms and chains become graphite, so any other fragments can jam the face, and delay that by over 100 K. Near or below the simulated amounts of O*, DFT's layers rebuild the face or react, so their saturation is unsure, and a real face may go on reacting.", "rev-vdW-DF2": 423.0, "r²SCAN+rVV10": 523.0, "optB88-vdW": 498.0}, {"member": "Cu(hfac)(cod)", "note": "None up to 923 K in r²SCAN+rVV10 and RPBE. With shared crowding, 873 K. At 625 °C rev-vdW-DF2 favours solid C after Cu(hfac)(cod), by 1.43 eV an atom; and Cu2O after O2, by 0.16 eV an atom. The model keeps such atoms on top, for another dose to remove, so a real film may be less pure, or that solid. With O2 or O3 alone, all 12 checked published processes of Co, Cu, Ni and W gave oxides, which can't grow in these cycles, so the growth of metallic Cu is probably false. As the precursor lands, a ligand already lets go of much of its hold on the metal, so its binding includes that, and its first barriers aren't those of the whole molecule. Whether a search finds such a form is partly chance, and can make similar precursors' binding differ by over 2 eV. The precursor's carbon has no sink in the model's main runs, so any that stays shuts the face, and limits the growth by assumption. A lack of deposition by the precursor alone, or a window's upper end, is therefore no sign that it's stable. In the other limit, if its carbon can also become graphite with no barrier, which may be too easy, the precursor alone first goes on depositing at 50 °C in rev-vdW-DF2. Only bare C atoms and chains become graphite, so any other fragments can jam the face, and delay that by over 100 K. Near or below the simulated amounts of O*, DFT's layers rebuild the face or react, so their saturation is unsure, and a real face may go on reacting.", "rev-vdW-DF2": 898.0, "optB88-vdW": 923.0}, {"member": "Cu(hfac)(vtms)", "note": "None up to 923 K in r²SCAN+rVV10 and RPBE. With shared crowding, 873 K. At 625 °C rev-vdW-DF2 favours solid C after Cu(hfac)(vtms), by 1.35 eV an atom; and Cu2O after O2, by 0.16 eV an atom. The model keeps such atoms on top, for another dose to remove, so a real film may be less pure, or that solid. With O2 or O3 alone, all 12 checked published processes of Co, Cu, Ni and W gave oxides, which can't grow in these cycles, so the growth of metallic Cu is probably false. The precursor's carbon has no sink in the model's main runs, so any that stays shuts the face, and limits the growth by assumption. A lack of deposition by the precursor alone, or a window's upper end, is therefore no sign that it's stable. In the other limit, if its carbon can also become graphite with no barrier, which may be too easy, the precursor alone still stops up to 650 °C in rev-vdW-DF2. Other residues, or fragments that don't reach bare C, can still shut the face, so that is no sign of stability either. Near or below the simulated amounts of O*, DFT's layers rebuild the face or react, so their saturation is unsure, and a real face may go on reacting.", "rev-vdW-DF2": 898.0, "optB88-vdW": 923.0}, {"member": "Cu(hfac)2", "note": "None up to 923 K in r²SCAN+rVV10, optB88-vdW and RPBE. With shared crowding, 898 K. At 650 °C rev-vdW-DF2 favours solid C after Cu(hfac)2, by 1.21 eV an atom; and Cu2O after O2, by 0.15 eV an atom. The model keeps such atoms on top, for another dose to remove, so a real film may be less pure, or that solid. With O2 or O3 alone, all 12 checked published processes of Co, Cu, Ni and W gave oxides, which can't grow in these cycles, so the growth of metallic Cu is probably false. As the precursor lands, a ligand already lets go of much of its hold on the metal, so its binding includes that, and its first barriers aren't those of the whole molecule. Whether a search finds such a form is partly chance, and can make similar precursors' binding differ by over 2 eV. The precursor's carbon has no sink in the model's main runs, so any that stays shuts the face, and limits the growth by assumption. A lack of deposition by the precursor alone, or a window's upper end, is therefore no sign that it's stable. In the other limit, if its carbon can also become graphite with no barrier, which may be too easy, the precursor alone still stops up to 650 °C in rev-vdW-DF2. Other residues, or fragments that don't reach bare C, can still shut the face, so that is no sign of stability either. Near or below the simulated amounts of O*, DFT's layers rebuild the face or react, so their saturation is unsure, and a real face may go on reacting.", "rev-vdW-DF2": 923.0}, {"member": "[Cu(Me-amd)]2", "note": "With shared crowding, 823 K. The cycles already deposit from 423 K in rev-vdW-DF2 (solid Cu3N) and 423 K in r²SCAN+rVV10 (solid CuO), and only the favouring of that solid keeps this from counting. How much of it would form wasn't calculated. With O2 or O3 alone, all 12 checked published processes of Co, Cu, Ni and W gave oxides, which can't grow in these cycles, so the growth of metallic Cu is probably false. As the precursor lands, a ligand already lets go of much of its hold on the metal, so its binding includes that, and its first barriers aren't those of the whole molecule. Whether a search finds such a form is partly chance, and can make similar precursors' binding differ by over 2 eV. The precursor's carbon has no sink in the model's main runs, so any that stays shuts the face, and limits the growth by assumption. A lack of deposition by the precursor alone, or a window's upper end, is therefore no sign that it's stable. In the other limit, if its carbon can also become graphite with no barrier, which may be too easy, the precursor alone first goes on depositing at 125 °C in rev-vdW-DF2. Only bare C atoms and chains become graphite, so any other fragments can jam the face, and delay that by over 100 K. Near or below the simulated amounts of N* and O*, DFT's layers rebuild the face or react, so their saturation is unsure, and a real face may go on reacting.", "rev-vdW-DF2": 448.0, "r²SCAN+rVV10": 548.0, "optB88-vdW": 473.0, "RPBE": 673.0}, {"member": "[Cu(iPr-amd)]2", "note": "None up to 923 K in rev-vdW-DF2, r²SCAN+rVV10 and RPBE. The cycles already deposit from 523 K in rev-vdW-DF2 (solid C), 573 K in r²SCAN+rVV10 (solid C), 523 K in optB88-vdW (solid Cu3N) and 923 K in RPBE (solid C), and only the favouring of that solid keeps this from counting. How much of it would form wasn't calculated. With O2 or O3 alone, all 12 checked published processes of Co, Cu, Ni and W gave oxides, which can't grow in these cycles, so the growth of metallic Cu is probably false. As the precursor lands, a ligand already lets go of much of its hold on the metal, so its binding includes that, and its first barriers aren't those of the whole molecule. Whether a search finds such a form is partly chance, and can make similar precursors' binding differ by over 2 eV. The precursor's carbon has no sink in the model's main runs, so any that stays shuts the face, and limits the growth by assumption. A lack of deposition by the precursor alone, or a window's upper end, is therefore no sign that it's stable. In the other limit, if its carbon can also become graphite with no barrier, which may be too easy, the precursor alone first goes on depositing at 50 °C in rev-vdW-DF2. Only bare C atoms and chains become graphite, so any other fragments can jam the face, and delay that by over 100 K. At 250 °C in rev-vdW-DF2; 250 °C in optB88-vdW the cycles don't settle, but swing, and their mean is given. Such swings need the model's uniform layer, and may not be real. Near or below the simulated amounts of N* and O*, DFT's layers rebuild the face or react, so their saturation is unsure, and a real face may go on reacting.", "optB88-vdW": 548.0}, {"member": "[CuCl]3", "note": "None up to 923 K in RPBE. The cycles already deposit from 748 K in rev-vdW-DF2 (solid Cu2O), 798 K in r²SCAN+rVV10 (solid CuO) and 748 K in optB88-vdW (solid Cu2O), and only the favouring of that solid keeps this from counting. How much of it would form wasn't calculated. With O2 or O3 alone, all 12 checked published processes of Co, Cu, Ni and W gave oxides, which can't grow in these cycles, so the growth of metallic Cu is probably false. For this halide the functionals may err downhill. rev-vdW-DF2's enthalpy of 1/4 [CuCl]4(g) → Cu(s) + 1/2 Cl2(g) at 25 °C is 0.72 eV, 28% under ωB97M-V's 1.00 (which uses the metal's measured sublimation), and optB88-vdW's is near it. So their growth, above all by the precursor alone, may be false or begin too cold. In rev-vdW-DF2 CuCl's dose is over 10,000 times its vapour pressure at 50 °C, so it would probably just condense there. The model doesn't let it, so any growth there may be false. Near or below the simulated amounts of O*, DFT's layers rebuild the face or react, so their saturation is unsure, and a real face may go on reacting.", "rev-vdW-DF2": 798.0, "r²SCAN+rVV10": 873.0, "optB88-vdW": 823.0}, {"member": "[CuI]3", "note": "The cycles already deposit from 648 K in rev-vdW-DF2 (solid CuO), 698 K in r²SCAN+rVV10 (solid CuO), 648 K in optB88-vdW (solid CuO) and 573 K in RPBE (solid Cu2O), and only the favouring of that solid keeps this from counting. How much of it would form wasn't calculated. With O2 or O3 alone, all 12 checked published processes of Co, Cu, Ni and W gave oxides, which can't grow in these cycles, so the growth of metallic Cu is probably false. For this halide the functionals may err downhill. rev-vdW-DF2's enthalpy of 1/4 [CuI]4(g) → Cu(s) + 1/2 I2(g) at 25 °C is 0.16 eV, 62% under ωB97M-V's 0.42 (which uses the metal's measured sublimation), and optB88-vdW's is near it. So their growth, above all by the precursor alone, may be false or begin too cold. In rev-vdW-DF2 CuI's dose is over 10,000 times its vapour pressure at 50 to 175 °C, so it would probably just condense there. The model doesn't let it, so any growth there may be false. Near or below the simulated amounts of O*, DFT's layers rebuild the face or react, so their saturation is unsure, and a real face may go on reacting.", "rev-vdW-DF2": 848.0, "r²SCAN+rVV10": 898.0, "optB88-vdW": 873.0, "RPBE": 748.0}], "agreement": {"margin": 25.0, "all methods but RPBE": {"on_each_member's_sign": {"agree": 9, "disagree": 0}, "on_each_pair's_order": {"agree": 27, "disagree": 0, "too_close_to_tell": 7}}, "all methods": {"on_each_member's_sign": {"agree": 9, "disagree": 0}, "on_each_pair's_order": {"agree": 27, "disagree": 0, "too_close_to_tell": 7}}, "rev-vdW-DF2 against optB88-vdW": {"on_each_member's_sign": {"agree": 8, "disagree": 0}, "on_each_pair's_order": {"agree": 24, "disagree": 0, "too_close_to_tell": 4}, "mean_difference": -28.1, "mean_absolute_difference_as_percent_of_the_mean_size": 4.2, "mean_absolute_difference_in_changes_between_members_as_percent_of_their_mean_size": 7.0}, "r²SCAN+rVV10 against optB88-vdW": {"on_each_member's_sign": {"agree": 7, "disagree": 0}, "on_each_pair's_order": {"agree": 15, "disagree": 0, "too_close_to_tell": 6}, "mean_difference": 39.3, "mean_absolute_difference_as_percent_of_the_mean_size": 6.9, "mean_absolute_difference_in_changes_between_members_as_percent_of_their_mean_size": 10.0}, "RPBE against optB88-vdW": {"on_each_member's_sign": {"agree": 2, "disagree": 0}, "on_each_pair's_order": {"agree": 1, "disagree": 0}, "mean_difference": 37.5, "mean_absolute_difference_as_percent_of_the_mean_size": 24.1, "mean_absolute_difference_in_changes_between_members_as_percent_of_their_mean_size": 81.2}}}, {"quantity": "the lowest temperature at which the precursor by itself goes on depositing its metal, or a carbide, nitride, oxide or phosphide of it, in K", "methods_and_checks": ["Our own mean-field simulations of thermal ALD on one face of the film, every 25 °C from 50 to 650 °C, with rate constants from plane-wave DFT: rev-vdW-DF2's structures and vibrations, and each functional's single points. Doses are 10 Pa of the precursor for 2 s and 100 Pa of each co-reactant for 10 s. optB88-vdW is close kin to rev-vdW-DF2, and RPBE has no dispersion, which can give a molecule a false barrier to landing. The model has only the film's own surface and buries free carbon only where a quantity says so, so it can miss the decomposition that ends a real window. It assumes that by-products never return, so that an uphill cycle can run, that a dose of Si or B limits itself, and that just one layer of a compound film can react in a cycle, and mixes freely. It also assumes that H and a co-reactant's own species don't crowd the precursor's, though in DFT's layers they do. Many windows rest on that, so a note gives rev-vdW-DF2's value with shared crowding where it differs. Each cycle has its own list of steps, whose choice can change a carbon-bearing precursor's growth hundreds of times, and decide whether there is any. A full layer can jam, since a step's products need their whole size in it, which can give a false lack of growth. Growth can be very sensitive to those sizes: making one residue 7% smaller cut one cycle's a hundredfold, and giving fragments that differ only in H their own sizes, in place of one, moved some onsets by over 200 K, in several functionals alike. Growth counts as the film's where it's near its composition, the precursor doesn't go on depositing with its residues, and no one foreign solid stays favoured, with over one atom a nm² of its foreign elements on the face, through all the doses (in unlimited growth, the precursor's) of the last cycle, or of most of the last ones where they swing. One usually is after some dose, so a real film may be impure. Growth doesn't count as self-limited where a longer dose of the precursor, or of a co-reactant with Al or Zn, was found to raise the deposit steeply, to several layers. All four functionals put every checked deposition from a halide, a carbonyl or RuO4 too far uphill, by about half of its enthalpy's mean size, so a lack of growth, or etching, may be false even where they agree. This model missed our pass mark against published processes (70% of each outcome right, and temperatures within 50 K, better than guessing their median and 75% in order). So did an earlier version, whose cases guided its changes. It ran at its own doses, on flat faces, and is fitted to no case, but wasn't built blind to any. Growth counted, self-limited or not, at any temperature that the paper tried, unless one foreign solid stayed favoured. The figures are rev-vdW-DF2's. Its new cases are too few for a pass. Of 6 processes that grew the metal, it grew it in 3, but all of those are just old cases with one more dose. In 6 that grew an oxide or a nitride, it grew no metal, but nothing else either. For 7 precursors, its temperatures of decomposition were a mean 219 K from the published ones (42% of the absolute temperature; +162 K with its sign), or 120 K (23%; +40 K) if their carbon can become graphite, against 85 K for guessing their median. Many of the published ones are only upper bounds, and one is disputed. On the old cases, which are no test of the changes, it grew the metal in 19 of the 24 that did (RPBE in 4, and rev-vdW-DF2 in 2 if every adsorbate crowds every other), and wrongly in 3 of the 11 that didn't. It was off by 78 K (16%; +58 K) in 18 lowest reported temperatures of growth, against 47 K for guessing, and by 267 K (50%; +255 K) in 8 of decomposition, or 126 K (24%; +37 K) with graphite, against 86 K. Temperatures outside 50 to 650 °C count as those ends, and without graphite 9 of the 15 precursors didn't decompose below 650 °C. Most of the processes that grew the metal burn the ligands of Ru, Rh or Ir, and none confirms the model's growth from a chloride, or of a silicide or an aluminide. The model also missed our pass mark on published processes for Co, Cu, Ni, Pt, W and four nitrides, with no silicide or aluminide among them. They were listed beforehand, but the model was then changed after runs on closely related cycles, and a few weren't calculated. In rev-vdW-DF2 it grew the metal in 13 of 15 that did (7 if every adsorbate crowds every other, and 4 in RPBE), though two of those were only a Cu precursor's own decomposition. The count stayed at 13 until more of nitrogen's steps were added, which made it 14, but that came after these results had been seen, so the gain is no test. It grew the metal in just 2 of 12 more that had been set aside as poorer tests. It grew a conducting nitride in 2 of 10 that did, and only from 450 °C. Of 28 that gave an oxide, another nitride or nothing, it wrongly grew the conductor in 11 (4 with that crowding), and nothing in 14. With O₂ or O₃ as the only co-reactant, all 12 processes of Co, Cu, Ni and W really gave oxides, but it gave the metal in 7. It was off by a mean 122 K (23% of the absolute temperature; +89 K with its sign) in 11 lowest reported temperatures of growth, most of all on the nitrides, against 79 K for guessing their median. In 11 temperatures of decomposition, many only bounds and none on Cu or Ni, it was off by 264 K (51%; +264 K), or 135 K (26%; +84 K) with graphite, against 66 K. Those figures count as 650 °C the 2 that didn't grow below that, and the 7 that didn't decompose (1 with graphite)."], "members": [{"member": "Cu(P(CH3)3)(acac)", "note": "No temperature can be given in RPBE. Perhaps lower in rev-vdW-DF2, r²SCAN+rVV10 and optB88-vdW. At 200 °C in r²SCAN+rVV10 the deposit rises in step with the precursor's dose, though the precursor alone deposits almost nothing. That run has only the shared steps, and may crowd the precursor's own O, N or Si differently, so either result may be false. The precursor's carbon has no sink in the model's main runs, so any that stays shuts the face, and limits the growth by assumption. A lack of deposition by the precursor alone, or a window's upper end, is therefore no sign that it's stable. In the other limit, if its carbon can also become graphite with no barrier, which may be too easy, the precursor alone first goes on depositing at 50 °C in rev-vdW-DF2. Only bare C atoms and chains become graphite, so any other fragments can jam the face, and delay that by over 100 K. Near or below the simulated amounts of O*, DFT's layers rebuild the face or react, so their saturation is unsure, and a real face may go on reacting.", "rev-vdW-DF2": 323.0, "r²SCAN+rVV10": 323.0, "optB88-vdW": 323.0}, {"member": "Cu(P(CH3)3)Cp", "note": "No temperature can be given in rev-vdW-DF2, r²SCAN+rVV10, optB88-vdW and RPBE. As the precursor lands, a ligand already lets go of much of its hold on the metal, so its binding includes that, and its first barriers aren't those of the whole molecule. Whether a search finds such a form is partly chance, and can make similar precursors' binding differ by over 2 eV. The precursor's carbon has no sink in the model's main runs, so any that stays shuts the face, and limits the growth by assumption. A lack of deposition by the precursor alone, or a window's upper end, is therefore no sign that it's stable. In the other limit, if its carbon can also become graphite with no barrier, which may be too easy, the precursor alone first goes on depositing at 400 °C in rev-vdW-DF2. Only bare C atoms and chains become graphite, so any other fragments can jam the face, and delay that by over 100 K."}, {"member": "Cu(acac)2", "note": "No temperature can be given in RPBE. With shared crowding, none. At 275 to 325 °C in rev-vdW-DF2; 300 to 350 °C in r²SCAN+rVV10; 325 to 350 °C in optB88-vdW the deposit rises in step with the precursor's dose, though the precursor alone deposits almost nothing. That run has only the shared steps, and may crowd the precursor's own O, N or Si differently, so either result may be false. As the precursor lands, a ligand already lets go of much of its hold on the metal, so its binding includes that, and its first barriers aren't those of the whole molecule. Whether a search finds such a form is partly chance, and can make similar precursors' binding differ by over 2 eV. The precursor's carbon has no sink in the model's main runs, so any that stays shuts the face, and limits the growth by assumption. A lack of deposition by the precursor alone, or a window's upper end, is therefore no sign that it's stable. In the other limit, if its carbon can also become graphite with no barrier, which may be too easy, the precursor alone first goes on depositing at 450 °C in rev-vdW-DF2. Only bare C atoms and chains become graphite, so any other fragments can jam the face, and delay that by over 100 K. Near or below the simulated amounts of O*, DFT's layers rebuild the face or react, so their saturation is unsure, and a real face may go on reacting.", "rev-vdW-DF2": 923.0, "r²SCAN+rVV10": 923.0, "optB88-vdW": 923.0}, {"member": "Cu(dmap)2", "note": "No temperature can be given in RPBE. Perhaps lower in rev-vdW-DF2, r²SCAN+rVV10 and optB88-vdW. Published ALD with this precursor runs at 80 to 175 °C, so any deposition by itself there, and the unlimited growth that follows from it, are probably false. As the precursor lands, a ligand already lets go of much of its hold on the metal, so its binding includes that, and its first barriers aren't those of the whole molecule. Whether a search finds such a form is partly chance, and can make similar precursors' binding differ by over 2 eV. The precursor's carbon has no sink in the model's main runs, so any that stays shuts the face, and limits the growth by assumption. A lack of deposition by the precursor alone, or a window's upper end, is therefore no sign that it's stable. In the other limit, if its carbon can also become graphite with no barrier, which may be too easy, the precursor alone first goes on depositing at 50 °C in rev-vdW-DF2. Only bare C atoms and chains become graphite, so any other fragments can jam the face, and delay that by over 100 K. Near or below the simulated amounts of O*, DFT's layers rebuild the face or react, so their saturation is unsure, and a real face may go on reacting.", "rev-vdW-DF2": 323.0, "r²SCAN+rVV10": 323.0, "optB88-vdW": 323.0}, {"member": "Cu(hfac)(cod)", "note": "No temperature can be given in RPBE. Perhaps lower in rev-vdW-DF2, r²SCAN+rVV10 and optB88-vdW. As the precursor lands, a ligand already lets go of much of its hold on the metal, so its binding includes that, and its first barriers aren't those of the whole molecule. Whether a search finds such a form is partly chance, and can make similar precursors' binding differ by over 2 eV. The precursor's carbon has no sink in the model's main runs, so any that stays shuts the face, and limits the growth by assumption. A lack of deposition by the precursor alone, or a window's upper end, is therefore no sign that it's stable. In the other limit, if its carbon can also become graphite with no barrier, which may be too easy, the precursor alone first goes on depositing at 50 °C in rev-vdW-DF2. Only bare C atoms and chains become graphite, so any other fragments can jam the face, and delay that by over 100 K. Near or below the simulated amounts of O*, DFT's layers rebuild the face or react, so their saturation is unsure, and a real face may go on reacting.", "rev-vdW-DF2": 323.0, "r²SCAN+rVV10": 323.0, "optB88-vdW": 323.0}, {"member": "Cu(hfac)(vtms)", "note": "No temperature can be given in rev-vdW-DF2, r²SCAN+rVV10, optB88-vdW and RPBE. The precursor's carbon has no sink in the model's main runs, so any that stays shuts the face, and limits the growth by assumption. A lack of deposition by the precursor alone, or a window's upper end, is therefore no sign that it's stable. In the other limit, if its carbon can also become graphite with no barrier, which may be too easy, the precursor alone still stops up to 650 °C in rev-vdW-DF2. Other residues, or fragments that don't reach bare C, can still shut the face, so that is no sign of stability either. Near or below the simulated amounts of O*, DFT's layers rebuild the face or react, so their saturation is unsure, and a real face may go on reacting."}, {"member": "Cu(hfac)2", "note": "No temperature can be given in rev-vdW-DF2, r²SCAN+rVV10, optB88-vdW and RPBE. As the precursor lands, a ligand already lets go of much of its hold on the metal, so its binding includes that, and its first barriers aren't those of the whole molecule. Whether a search finds such a form is partly chance, and can make similar precursors' binding differ by over 2 eV. The precursor's carbon has no sink in the model's main runs, so any that stays shuts the face, and limits the growth by assumption. A lack of deposition by the precursor alone, or a window's upper end, is therefore no sign that it's stable. In the other limit, if its carbon can also become graphite with no barrier, which may be too easy, the precursor alone still stops up to 650 °C in rev-vdW-DF2. Other residues, or fragments that don't reach bare C, can still shut the face, so that is no sign of stability either. Near or below the simulated amounts of O*, DFT's layers rebuild the face or react, so their saturation is unsure, and a real face may go on reacting."}, {"member": "[Cu(Me-amd)]2", "note": "As the precursor lands, a ligand already lets go of much of its hold on the metal, so its binding includes that, and its first barriers aren't those of the whole molecule. Whether a search finds such a form is partly chance, and can make similar precursors' binding differ by over 2 eV. The precursor's carbon has no sink in the model's main runs, so any that stays shuts the face, and limits the growth by assumption. A lack of deposition by the precursor alone, or a window's upper end, is therefore no sign that it's stable. In the other limit, if its carbon can also become graphite with no barrier, which may be too easy, the precursor alone first goes on depositing at 125 °C in rev-vdW-DF2. Only bare C atoms and chains become graphite, so any other fragments can jam the face, and delay that by over 100 K. Near or below the simulated amounts of N*, DFT's layers rebuild the face or react, so their saturation is unsure, and a real face may go on reacting.", "rev-vdW-DF2": 398.0, "r²SCAN+rVV10": 348.0, "optB88-vdW": 398.0, "RPBE": 698.0}, {"member": "[Cu(iPr-amd)]2", "note": "No temperature can be given in RPBE. Perhaps lower in rev-vdW-DF2, r²SCAN+rVV10 and optB88-vdW. As the precursor lands, a ligand already lets go of much of its hold on the metal, so its binding includes that, and its first barriers aren't those of the whole molecule. Whether a search finds such a form is partly chance, and can make similar precursors' binding differ by over 2 eV. The precursor's carbon has no sink in the model's main runs, so any that stays shuts the face, and limits the growth by assumption. A lack of deposition by the precursor alone, or a window's upper end, is therefore no sign that it's stable. In the other limit, if its carbon can also become graphite with no barrier, which may be too easy, the precursor alone first goes on depositing at 50 °C in rev-vdW-DF2. Only bare C atoms and chains become graphite, so any other fragments can jam the face, and delay that by over 100 K. Near or below the simulated amounts of N*, DFT's layers rebuild the face or react, so their saturation is unsure, and a real face may go on reacting.", "rev-vdW-DF2": 323.0, "r²SCAN+rVV10": 323.0, "optB88-vdW": 323.0}, {"member": "[CuCl]3", "note": "None up to 923 K in RPBE. For this halide the functionals may err downhill. rev-vdW-DF2's enthalpy of 1/4 [CuCl]4(g) → Cu(s) + 1/2 Cl2(g) at 25 °C is 0.72 eV, 28% under ωB97M-V's 1.00 (which uses the metal's measured sublimation), and optB88-vdW's is near it. So their growth, above all by the precursor alone, may be false or begin too cold. In rev-vdW-DF2 CuCl's dose is over 10,000 times its vapour pressure at 50 °C, so it would probably just condense there. The model doesn't let it, so any growth there may be false.", "rev-vdW-DF2": 773.0, "r²SCAN+rVV10": 798.0, "optB88-vdW": 798.0}, {"member": "[CuI]3", "note": "For this halide the functionals may err downhill. rev-vdW-DF2's enthalpy of 1/4 [CuI]4(g) → Cu(s) + 1/2 I2(g) at 25 °C is 0.16 eV, 62% under ωB97M-V's 0.42 (which uses the metal's measured sublimation), and optB88-vdW's is near it. So their growth, above all by the precursor alone, may be false or begin too cold. In rev-vdW-DF2 CuI's dose is over 10,000 times its vapour pressure at 50 to 175 °C, so it would probably just condense there. The model doesn't let it, so any growth there may be false.", "rev-vdW-DF2": 598.0, "r²SCAN+rVV10": 673.0, "optB88-vdW": 598.0, "RPBE": 548.0}], "agreement": {"margin": 25.0, "all methods but RPBE": {"on_each_member's_sign": {"agree": 8, "disagree": 0}, "on_each_pair's_order": {"agree": 18, "disagree": 0, "too_close_to_tell": 10}}, "all methods": {"on_each_member's_sign": {"agree": 8, "disagree": 0}, "on_each_pair's_order": {"agree": 17, "disagree": 1, "too_close_to_tell": 10}}, "r²SCAN+rVV10 against rev-vdW-DF2": {"on_each_member's_sign": {"agree": 8, "disagree": 0}, "on_each_pair's_order": {"agree": 18, "disagree": 0, "too_close_to_tell": 10}, "mean_difference": 6.25, "mean_absolute_difference_as_percent_of_the_mean_size": 3.8, "mean_absolute_difference_in_changes_between_members_as_percent_of_their_mean_size": 13.6}, "optB88-vdW against rev-vdW-DF2": {"on_each_member's_sign": {"agree": 8, "disagree": 0}, "on_each_pair's_order": {"agree": 22, "disagree": 0, "too_close_to_tell": 6}, "mean_difference": 3.12, "mean_absolute_difference_as_percent_of_the_mean_size": 0.6, "mean_absolute_difference_in_changes_between_members_as_percent_of_their_mean_size": 2.4}, "RPBE against rev-vdW-DF2": {"on_each_member's_sign": {"agree": 2, "disagree": 0}, "on_each_pair's_order": {"agree": 0, "disagree": 1}, "mean_difference": 125.0, "mean_absolute_difference_as_percent_of_the_mean_size": 35.1, "mean_absolute_difference_in_changes_between_members_as_percent_of_their_mean_size": 175.0}}}, {"quantity": "the lowest temperature at which one dose of the precursor by itself leaves a C atom a nm² in broken ligands, in K", "methods_and_checks": ["Our own mean-field simulations of thermal ALD on one face of the film, every 25 °C from 50 to 650 °C, with rate constants from plane-wave DFT: rev-vdW-DF2's structures and vibrations, and each functional's single points. Doses are 10 Pa of the precursor for 2 s and 100 Pa of each co-reactant for 10 s. optB88-vdW is close kin to rev-vdW-DF2, and RPBE has no dispersion, which can give a molecule a false barrier to landing. The model has only the film's own surface and buries free carbon only where a quantity says so, so it can miss the decomposition that ends a real window. It assumes that by-products never return, so that an uphill cycle can run, that a dose of Si or B limits itself, and that just one layer of a compound film can react in a cycle, and mixes freely. It also assumes that H and a co-reactant's own species don't crowd the precursor's, though in DFT's layers they do. Many windows rest on that, so a note gives rev-vdW-DF2's value with shared crowding where it differs. Each cycle has its own list of steps, whose choice can change a carbon-bearing precursor's growth hundreds of times, and decide whether there is any. A full layer can jam, since a step's products need their whole size in it, which can give a false lack of growth. Growth can be very sensitive to those sizes: making one residue 7% smaller cut one cycle's a hundredfold, and giving fragments that differ only in H their own sizes, in place of one, moved some onsets by over 200 K, in several functionals alike. Growth counts as the film's where it's near its composition, the precursor doesn't go on depositing with its residues, and no one foreign solid stays favoured, with over one atom a nm² of its foreign elements on the face, through all the doses (in unlimited growth, the precursor's) of the last cycle, or of most of the last ones where they swing. One usually is after some dose, so a real film may be impure. Growth doesn't count as self-limited where a longer dose of the precursor, or of a co-reactant with Al or Zn, was found to raise the deposit steeply, to several layers. All four functionals put every checked deposition from a halide, a carbonyl or RuO4 too far uphill, by about half of its enthalpy's mean size, so a lack of growth, or etching, may be false even where they agree. This model missed our pass mark against published processes (70% of each outcome right, and temperatures within 50 K, better than guessing their median and 75% in order). So did an earlier version, whose cases guided its changes. It ran at its own doses, on flat faces, and is fitted to no case, but wasn't built blind to any. Growth counted, self-limited or not, at any temperature that the paper tried, unless one foreign solid stayed favoured. The figures are rev-vdW-DF2's. Its new cases are too few for a pass. Of 6 processes that grew the metal, it grew it in 3, but all of those are just old cases with one more dose. In 6 that grew an oxide or a nitride, it grew no metal, but nothing else either. For 7 precursors, its temperatures of decomposition were a mean 219 K from the published ones (42% of the absolute temperature; +162 K with its sign), or 120 K (23%; +40 K) if their carbon can become graphite, against 85 K for guessing their median. Many of the published ones are only upper bounds, and one is disputed. On the old cases, which are no test of the changes, it grew the metal in 19 of the 24 that did (RPBE in 4, and rev-vdW-DF2 in 2 if every adsorbate crowds every other), and wrongly in 3 of the 11 that didn't. It was off by 78 K (16%; +58 K) in 18 lowest reported temperatures of growth, against 47 K for guessing, and by 267 K (50%; +255 K) in 8 of decomposition, or 126 K (24%; +37 K) with graphite, against 86 K. Temperatures outside 50 to 650 °C count as those ends, and without graphite 9 of the 15 precursors didn't decompose below 650 °C. Most of the processes that grew the metal burn the ligands of Ru, Rh or Ir, and none confirms the model's growth from a chloride, or of a silicide or an aluminide. The model also missed our pass mark on published processes for Co, Cu, Ni, Pt, W and four nitrides, with no silicide or aluminide among them. They were listed beforehand, but the model was then changed after runs on closely related cycles, and a few weren't calculated. In rev-vdW-DF2 it grew the metal in 13 of 15 that did (7 if every adsorbate crowds every other, and 4 in RPBE), though two of those were only a Cu precursor's own decomposition. The count stayed at 13 until more of nitrogen's steps were added, which made it 14, but that came after these results had been seen, so the gain is no test. It grew the metal in just 2 of 12 more that had been set aside as poorer tests. It grew a conducting nitride in 2 of 10 that did, and only from 450 °C. Of 28 that gave an oxide, another nitride or nothing, it wrongly grew the conductor in 11 (4 with that crowding), and nothing in 14. With O₂ or O₃ as the only co-reactant, all 12 processes of Co, Cu, Ni and W really gave oxides, but it gave the metal in 7. It was off by a mean 122 K (23% of the absolute temperature; +89 K with its sign) in 11 lowest reported temperatures of growth, most of all on the nitrides, against 79 K for guessing their median. In 11 temperatures of decomposition, many only bounds and none on Cu or Ni, it was off by 264 K (51%; +264 K), or 135 K (26%; +84 K) with graphite, against 66 K. Those figures count as 650 °C the 2 that didn't grow below that, and the 7 that didn't decompose (1 with graphite)."], "members": [{"member": "Cu(P(CH3)3)(acac)", "note": "None up to 923 K in RPBE. Perhaps lower in r²SCAN+rVV10. At 200 °C in r²SCAN+rVV10 the deposit rises in step with the precursor's dose, though the precursor alone deposits almost nothing. That run has only the shared steps, and may crowd the precursor's own O, N or Si differently, so either result may be false. The precursor's carbon has no sink in the model's main runs, so any that stays shuts the face, and limits the growth by assumption. A lack of deposition by the precursor alone, or a window's upper end, is therefore no sign that it's stable. In the other limit, if its carbon can also become graphite with no barrier, which may be too easy, the precursor alone first goes on depositing at 50 °C in rev-vdW-DF2. Only bare C atoms and chains become graphite, so any other fragments can jam the face, and delay that by over 100 K. Near or below the simulated amounts of O*, DFT's layers rebuild the face or react, so their saturation is unsure, and a real face may go on reacting.", "rev-vdW-DF2": 398.0, "r²SCAN+rVV10": 323.0, "optB88-vdW": 448.0}, {"member": "Cu(P(CH3)3)Cp", "note": "None up to 923 K in RPBE. With shared crowding, 623 K. As the precursor lands, a ligand already lets go of much of its hold on the metal, so its binding includes that, and its first barriers aren't those of the whole molecule. Whether a search finds such a form is partly chance, and can make similar precursors' binding differ by over 2 eV. The precursor's carbon has no sink in the model's main runs, so any that stays shuts the face, and limits the growth by assumption. A lack of deposition by the precursor alone, or a window's upper end, is therefore no sign that it's stable. In the other limit, if its carbon can also become graphite with no barrier, which may be too easy, the precursor alone first goes on depositing at 400 °C in rev-vdW-DF2. Only bare C atoms and chains become graphite, so any other fragments can jam the face, and delay that by over 100 K.", "rev-vdW-DF2": 598.0, "r²SCAN+rVV10": 598.0, "optB88-vdW": 623.0}, {"member": "Cu(acac)2", "note": "None up to 923 K in RPBE. Perhaps lower in r²SCAN+rVV10. At 275 to 325 °C in rev-vdW-DF2; 300 to 350 °C in r²SCAN+rVV10; 325 to 350 °C in optB88-vdW the deposit rises in step with the precursor's dose, though the precursor alone deposits almost nothing. That run has only the shared steps, and may crowd the precursor's own O, N or Si differently, so either result may be false. As the precursor lands, a ligand already lets go of much of its hold on the metal, so its binding includes that, and its first barriers aren't those of the whole molecule. Whether a search finds such a form is partly chance, and can make similar precursors' binding differ by over 2 eV. The precursor's carbon has no sink in the model's main runs, so any that stays shuts the face, and limits the growth by assumption. A lack of deposition by the precursor alone, or a window's upper end, is therefore no sign that it's stable. In the other limit, if its carbon can also become graphite with no barrier, which may be too easy, the precursor alone first goes on depositing at 450 °C in rev-vdW-DF2. Only bare C atoms and chains become graphite, so any other fragments can jam the face, and delay that by over 100 K. Near or below the simulated amounts of O*, DFT's layers rebuild the face or react, so their saturation is unsure, and a real face may go on reacting.", "rev-vdW-DF2": 398.0, "r²SCAN+rVV10": 323.0, "optB88-vdW": 448.0}, {"member": "Cu(dmap)2", "note": "None up to 923 K in rev-vdW-DF2, optB88-vdW and RPBE. Published ALD with this precursor runs at 80 to 175 °C, so any deposition by itself there, and the unlimited growth that follows from it, are probably false. As the precursor lands, a ligand already lets go of much of its hold on the metal, so its binding includes that, and its first barriers aren't those of the whole molecule. Whether a search finds such a form is partly chance, and can make similar precursors' binding differ by over 2 eV. The precursor's carbon has no sink in the model's main runs, so any that stays shuts the face, and limits the growth by assumption. A lack of deposition by the precursor alone, or a window's upper end, is therefore no sign that it's stable. In the other limit, if its carbon can also become graphite with no barrier, which may be too easy, the precursor alone first goes on depositing at 50 °C in rev-vdW-DF2. Only bare C atoms and chains become graphite, so any other fragments can jam the face, and delay that by over 100 K. Near or below the simulated amounts of O*, DFT's layers rebuild the face or react, so their saturation is unsure, and a real face may go on reacting.", "r²SCAN+rVV10": 698.0}, {"member": "Cu(hfac)(cod)", "note": "None up to 923 K in RPBE. As the precursor lands, a ligand already lets go of much of its hold on the metal, so its binding includes that, and its first barriers aren't those of the whole molecule. Whether a search finds such a form is partly chance, and can make similar precursors' binding differ by over 2 eV. The precursor's carbon has no sink in the model's main runs, so any that stays shuts the face, and limits the growth by assumption. A lack of deposition by the precursor alone, or a window's upper end, is therefore no sign that it's stable. In the other limit, if its carbon can also become graphite with no barrier, which may be too easy, the precursor alone first goes on depositing at 50 °C in rev-vdW-DF2. Only bare C atoms and chains become graphite, so any other fragments can jam the face, and delay that by over 100 K. Near or below the simulated amounts of O*, DFT's layers rebuild the face or react, so their saturation is unsure, and a real face may go on reacting.", "rev-vdW-DF2": 373.0, "r²SCAN+rVV10": 348.0, "optB88-vdW": 398.0}, {"member": "Cu(hfac)(vtms)", "note": "None up to 923 K in RPBE. The precursor's carbon has no sink in the model's main runs, so any that stays shuts the face, and limits the growth by assumption. A lack of deposition by the precursor alone, or a window's upper end, is therefore no sign that it's stable. In the other limit, if its carbon can also become graphite with no barrier, which may be too easy, the precursor alone still stops up to 650 °C in rev-vdW-DF2. Other residues, or fragments that don't reach bare C, can still shut the face, so that is no sign of stability either. Near or below the simulated amounts of O*, DFT's layers rebuild the face or react, so their saturation is unsure, and a real face may go on reacting.", "rev-vdW-DF2": 373.0, "r²SCAN+rVV10": 348.0, "optB88-vdW": 398.0}, {"member": "Cu(hfac)2", "note": "None up to 923 K in RPBE. As the precursor lands, a ligand already lets go of much of its hold on the metal, so its binding includes that, and its first barriers aren't those of the whole molecule. Whether a search finds such a form is partly chance, and can make similar precursors' binding differ by over 2 eV. The precursor's carbon has no sink in the model's main runs, so any that stays shuts the face, and limits the growth by assumption. A lack of deposition by the precursor alone, or a window's upper end, is therefore no sign that it's stable. In the other limit, if its carbon can also become graphite with no barrier, which may be too easy, the precursor alone still stops up to 650 °C in rev-vdW-DF2. Other residues, or fragments that don't reach bare C, can still shut the face, so that is no sign of stability either. Near or below the simulated amounts of O*, DFT's layers rebuild the face or react, so their saturation is unsure, and a real face may go on reacting.", "rev-vdW-DF2": 373.0, "r²SCAN+rVV10": 373.0, "optB88-vdW": 398.0}, {"member": "[Cu(Me-amd)]2", "note": "None up to 923 K in RPBE. As the precursor lands, a ligand already lets go of much of its hold on the metal, so its binding includes that, and its first barriers aren't those of the whole molecule. Whether a search finds such a form is partly chance, and can make similar precursors' binding differ by over 2 eV. The precursor's carbon has no sink in the model's main runs, so any that stays shuts the face, and limits the growth by assumption. A lack of deposition by the precursor alone, or a window's upper end, is therefore no sign that it's stable. In the other limit, if its carbon can also become graphite with no barrier, which may be too easy, the precursor alone first goes on depositing at 125 °C in rev-vdW-DF2. Only bare C atoms and chains become graphite, so any other fragments can jam the face, and delay that by over 100 K. Near or below the simulated amounts of N*, DFT's layers rebuild the face or react, so their saturation is unsure, and a real face may go on reacting.", "rev-vdW-DF2": 398.0, "r²SCAN+rVV10": 423.0, "optB88-vdW": 698.0}, {"member": "[Cu(iPr-amd)]2", "note": "Perhaps lower in rev-vdW-DF2 and r²SCAN+rVV10. As the precursor lands, a ligand already lets go of much of its hold on the metal, so its binding includes that, and its first barriers aren't those of the whole molecule. Whether a search finds such a form is partly chance, and can make similar precursors' binding differ by over 2 eV. The precursor's carbon has no sink in the model's main runs, so any that stays shuts the face, and limits the growth by assumption. A lack of deposition by the precursor alone, or a window's upper end, is therefore no sign that it's stable. In the other limit, if its carbon can also become graphite with no barrier, which may be too easy, the precursor alone first goes on depositing at 50 °C in rev-vdW-DF2. Only bare C atoms and chains become graphite, so any other fragments can jam the face, and delay that by over 100 K. Near or below the simulated amounts of N*, DFT's layers rebuild the face or react, so their saturation is unsure, and a real face may go on reacting.", "rev-vdW-DF2": 323.0, "r²SCAN+rVV10": 323.0, "optB88-vdW": 348.0, "RPBE": 723.0}], "agreement": {"margin": 25.0, "all methods but RPBE": {"on_each_member's_sign": {"agree": 8, "disagree": 0}, "on_each_pair's_order": {"agree": 8, "disagree": 3, "too_close_to_tell": 17}}, "all methods": {"on_each_member's_sign": {"agree": 8, "disagree": 0}, "on_each_pair's_order": {"agree": 8, "disagree": 3, "too_close_to_tell": 17}}, "rev-vdW-DF2 against r²SCAN+rVV10": {"on_each_member's_sign": {"agree": 8, "disagree": 0}, "on_each_pair's_order": {"agree": 9, "disagree": 0, "too_close_to_tell": 19}, "mean_difference": 21.9, "mean_absolute_difference_as_percent_of_the_mean_size": 7.4, "mean_absolute_difference_in_changes_between_members_as_percent_of_their_mean_size": 45.6}, "optB88-vdW against r²SCAN+rVV10": {"on_each_member's_sign": {"agree": 8, "disagree": 0}, "on_each_pair's_order": {"agree": 13, "disagree": 3, "too_close_to_tell": 12}, "mean_difference": 87.5, "mean_absolute_difference_as_percent_of_the_mean_size": 22.9, "mean_absolute_difference_in_changes_between_members_as_percent_of_their_mean_size": 99.0}}}, {"quantity": "the lowest temperature at which the precursor by itself goes on depositing if its carbon can also become graphite with no barrier, in K", "methods_and_checks": ["Our own mean-field simulations of thermal ALD on one face of the film, every 25 °C from 50 to 650 °C, with rate constants from plane-wave DFT: rev-vdW-DF2's structures and vibrations, and each functional's single points. Doses are 10 Pa of the precursor for 2 s and 100 Pa of each co-reactant for 10 s. optB88-vdW is close kin to rev-vdW-DF2, and RPBE has no dispersion, which can give a molecule a false barrier to landing. The model has only the film's own surface and buries free carbon only where a quantity says so, so it can miss the decomposition that ends a real window. It assumes that by-products never return, so that an uphill cycle can run, that a dose of Si or B limits itself, and that just one layer of a compound film can react in a cycle, and mixes freely. It also assumes that H and a co-reactant's own species don't crowd the precursor's, though in DFT's layers they do. Many windows rest on that, so a note gives rev-vdW-DF2's value with shared crowding where it differs. Each cycle has its own list of steps, whose choice can change a carbon-bearing precursor's growth hundreds of times, and decide whether there is any. A full layer can jam, since a step's products need their whole size in it, which can give a false lack of growth. Growth can be very sensitive to those sizes: making one residue 7% smaller cut one cycle's a hundredfold, and giving fragments that differ only in H their own sizes, in place of one, moved some onsets by over 200 K, in several functionals alike. Growth counts as the film's where it's near its composition, the precursor doesn't go on depositing with its residues, and no one foreign solid stays favoured, with over one atom a nm² of its foreign elements on the face, through all the doses (in unlimited growth, the precursor's) of the last cycle, or of most of the last ones where they swing. One usually is after some dose, so a real film may be impure. Growth doesn't count as self-limited where a longer dose of the precursor, or of a co-reactant with Al or Zn, was found to raise the deposit steeply, to several layers. All four functionals put every checked deposition from a halide, a carbonyl or RuO4 too far uphill, by about half of its enthalpy's mean size, so a lack of growth, or etching, may be false even where they agree. This model missed our pass mark against published processes (70% of each outcome right, and temperatures within 50 K, better than guessing their median and 75% in order). So did an earlier version, whose cases guided its changes. It ran at its own doses, on flat faces, and is fitted to no case, but wasn't built blind to any. Growth counted, self-limited or not, at any temperature that the paper tried, unless one foreign solid stayed favoured. The figures are rev-vdW-DF2's. Its new cases are too few for a pass. Of 6 processes that grew the metal, it grew it in 3, but all of those are just old cases with one more dose. In 6 that grew an oxide or a nitride, it grew no metal, but nothing else either. For 7 precursors, its temperatures of decomposition were a mean 219 K from the published ones (42% of the absolute temperature; +162 K with its sign), or 120 K (23%; +40 K) if their carbon can become graphite, against 85 K for guessing their median. Many of the published ones are only upper bounds, and one is disputed. On the old cases, which are no test of the changes, it grew the metal in 19 of the 24 that did (RPBE in 4, and rev-vdW-DF2 in 2 if every adsorbate crowds every other), and wrongly in 3 of the 11 that didn't. It was off by 78 K (16%; +58 K) in 18 lowest reported temperatures of growth, against 47 K for guessing, and by 267 K (50%; +255 K) in 8 of decomposition, or 126 K (24%; +37 K) with graphite, against 86 K. Temperatures outside 50 to 650 °C count as those ends, and without graphite 9 of the 15 precursors didn't decompose below 650 °C. Most of the processes that grew the metal burn the ligands of Ru, Rh or Ir, and none confirms the model's growth from a chloride, or of a silicide or an aluminide. The model also missed our pass mark on published processes for Co, Cu, Ni, Pt, W and four nitrides, with no silicide or aluminide among them. They were listed beforehand, but the model was then changed after runs on closely related cycles, and a few weren't calculated. In rev-vdW-DF2 it grew the metal in 13 of 15 that did (7 if every adsorbate crowds every other, and 4 in RPBE), though two of those were only a Cu precursor's own decomposition. The count stayed at 13 until more of nitrogen's steps were added, which made it 14, but that came after these results had been seen, so the gain is no test. It grew the metal in just 2 of 12 more that had been set aside as poorer tests. It grew a conducting nitride in 2 of 10 that did, and only from 450 °C. Of 28 that gave an oxide, another nitride or nothing, it wrongly grew the conductor in 11 (4 with that crowding), and nothing in 14. With O₂ or O₃ as the only co-reactant, all 12 processes of Co, Cu, Ni and W really gave oxides, but it gave the metal in 7. It was off by a mean 122 K (23% of the absolute temperature; +89 K with its sign) in 11 lowest reported temperatures of growth, most of all on the nitrides, against 79 K for guessing their median. In 11 temperatures of decomposition, many only bounds and none on Cu or Ni, it was off by 264 K (51%; +264 K), or 135 K (26%; +84 K) with graphite, against 66 K. Those figures count as 650 °C the 2 that didn't grow below that, and the 7 that didn't decompose (1 with graphite)."], "members": [{"member": "Cu(P(CH3)3)(acac)", "note": "No temperature can be given in RPBE. Perhaps lower in rev-vdW-DF2, r²SCAN+rVV10 and optB88-vdW. At 200 °C in r²SCAN+rVV10 the deposit rises in step with the precursor's dose, though the precursor alone deposits almost nothing. That run has only the shared steps, and may crowd the precursor's own O, N or Si differently, so either result may be false. The precursor's carbon has no sink in the model's main runs, so any that stays shuts the face, and limits the growth by assumption. A lack of deposition by the precursor alone, or a window's upper end, is therefore no sign that it's stable. In the other limit, if its carbon can also become graphite with no barrier, which may be too easy, the precursor alone first goes on depositing at 50 °C in rev-vdW-DF2. Only bare C atoms and chains become graphite, so any other fragments can jam the face, and delay that by over 100 K. Near or below the simulated amounts of O*, DFT's layers rebuild the face or react, so their saturation is unsure, and a real face may go on reacting.", "rev-vdW-DF2": 323.0, "r²SCAN+rVV10": 323.0, "optB88-vdW": 323.0}, {"member": "Cu(P(CH3)3)Cp", "note": "No temperature can be given in RPBE. With shared crowding, 698 K. As the precursor lands, a ligand already lets go of much of its hold on the metal, so its binding includes that, and its first barriers aren't those of the whole molecule. Whether a search finds such a form is partly chance, and can make similar precursors' binding differ by over 2 eV. The precursor's carbon has no sink in the model's main runs, so any that stays shuts the face, and limits the growth by assumption. A lack of deposition by the precursor alone, or a window's upper end, is therefore no sign that it's stable. In the other limit, if its carbon can also become graphite with no barrier, which may be too easy, the precursor alone first goes on depositing at 400 °C in rev-vdW-DF2. Only bare C atoms and chains become graphite, so any other fragments can jam the face, and delay that by over 100 K.", "rev-vdW-DF2": 673.0, "r²SCAN+rVV10": 673.0, "optB88-vdW": 673.0}, {"member": "Cu(acac)2", "note": "No temperature can be given in RPBE. With shared crowding, 748 K. At 275 to 325 °C in rev-vdW-DF2; 300 to 350 °C in r²SCAN+rVV10; 325 to 350 °C in optB88-vdW the deposit rises in step with the precursor's dose, though the precursor alone deposits almost nothing. That run has only the shared steps, and may crowd the precursor's own O, N or Si differently, so either result may be false. As the precursor lands, a ligand already lets go of much of its hold on the metal, so its binding includes that, and its first barriers aren't those of the whole molecule. Whether a search finds such a form is partly chance, and can make similar precursors' binding differ by over 2 eV. The precursor's carbon has no sink in the model's main runs, so any that stays shuts the face, and limits the growth by assumption. A lack of deposition by the precursor alone, or a window's upper end, is therefore no sign that it's stable. In the other limit, if its carbon can also become graphite with no barrier, which may be too easy, the precursor alone first goes on depositing at 450 °C in rev-vdW-DF2. Only bare C atoms and chains become graphite, so any other fragments can jam the face, and delay that by over 100 K. Near or below the simulated amounts of O*, DFT's layers rebuild the face or react, so their saturation is unsure, and a real face may go on reacting.", "rev-vdW-DF2": 723.0, "r²SCAN+rVV10": 723.0, "optB88-vdW": 723.0}, {"member": "Cu(dmap)2", "note": "No temperature can be given in RPBE. Perhaps lower in rev-vdW-DF2, r²SCAN+rVV10 and optB88-vdW. Published ALD with this precursor runs at 80 to 175 °C, so any deposition by itself there, and the unlimited growth that follows from it, are probably false. As the precursor lands, a ligand already lets go of much of its hold on the metal, so its binding includes that, and its first barriers aren't those of the whole molecule. Whether a search finds such a form is partly chance, and can make similar precursors' binding differ by over 2 eV. The precursor's carbon has no sink in the model's main runs, so any that stays shuts the face, and limits the growth by assumption. A lack of deposition by the precursor alone, or a window's upper end, is therefore no sign that it's stable. In the other limit, if its carbon can also become graphite with no barrier, which may be too easy, the precursor alone first goes on depositing at 50 °C in rev-vdW-DF2. Only bare C atoms and chains become graphite, so any other fragments can jam the face, and delay that by over 100 K. Near or below the simulated amounts of O*, DFT's layers rebuild the face or react, so their saturation is unsure, and a real face may go on reacting.", "rev-vdW-DF2": 323.0, "r²SCAN+rVV10": 323.0, "optB88-vdW": 323.0}, {"member": "Cu(hfac)(cod)", "note": "No temperature can be given in RPBE. Perhaps lower in rev-vdW-DF2, r²SCAN+rVV10 and optB88-vdW. As the precursor lands, a ligand already lets go of much of its hold on the metal, so its binding includes that, and its first barriers aren't those of the whole molecule. Whether a search finds such a form is partly chance, and can make similar precursors' binding differ by over 2 eV. The precursor's carbon has no sink in the model's main runs, so any that stays shuts the face, and limits the growth by assumption. A lack of deposition by the precursor alone, or a window's upper end, is therefore no sign that it's stable. In the other limit, if its carbon can also become graphite with no barrier, which may be too easy, the precursor alone first goes on depositing at 50 °C in rev-vdW-DF2. Only bare C atoms and chains become graphite, so any other fragments can jam the face, and delay that by over 100 K. Near or below the simulated amounts of O*, DFT's layers rebuild the face or react, so their saturation is unsure, and a real face may go on reacting.", "rev-vdW-DF2": 323.0, "r²SCAN+rVV10": 323.0, "optB88-vdW": 323.0}, {"member": "Cu(hfac)(vtms)", "note": "No temperature can be given in rev-vdW-DF2, r²SCAN+rVV10, optB88-vdW and RPBE. The precursor's carbon has no sink in the model's main runs, so any that stays shuts the face, and limits the growth by assumption. A lack of deposition by the precursor alone, or a window's upper end, is therefore no sign that it's stable. In the other limit, if its carbon can also become graphite with no barrier, which may be too easy, the precursor alone still stops up to 650 °C in rev-vdW-DF2. Other residues, or fragments that don't reach bare C, can still shut the face, so that is no sign of stability either. Near or below the simulated amounts of O*, DFT's layers rebuild the face or react, so their saturation is unsure, and a real face may go on reacting."}, {"member": "Cu(hfac)2", "note": "No temperature can be given in rev-vdW-DF2, r²SCAN+rVV10, optB88-vdW and RPBE. As the precursor lands, a ligand already lets go of much of its hold on the metal, so its binding includes that, and its first barriers aren't those of the whole molecule. Whether a search finds such a form is partly chance, and can make similar precursors' binding differ by over 2 eV. The precursor's carbon has no sink in the model's main runs, so any that stays shuts the face, and limits the growth by assumption. A lack of deposition by the precursor alone, or a window's upper end, is therefore no sign that it's stable. In the other limit, if its carbon can also become graphite with no barrier, which may be too easy, the precursor alone still stops up to 650 °C in rev-vdW-DF2. Other residues, or fragments that don't reach bare C, can still shut the face, so that is no sign of stability either. Near or below the simulated amounts of O*, DFT's layers rebuild the face or react, so their saturation is unsure, and a real face may go on reacting."}, {"member": "[Cu(Me-amd)]2", "note": "As the precursor lands, a ligand already lets go of much of its hold on the metal, so its binding includes that, and its first barriers aren't those of the whole molecule. Whether a search finds such a form is partly chance, and can make similar precursors' binding differ by over 2 eV. The precursor's carbon has no sink in the model's main runs, so any that stays shuts the face, and limits the growth by assumption. A lack of deposition by the precursor alone, or a window's upper end, is therefore no sign that it's stable. In the other limit, if its carbon can also become graphite with no barrier, which may be too easy, the precursor alone first goes on depositing at 125 °C in rev-vdW-DF2. Only bare C atoms and chains become graphite, so any other fragments can jam the face, and delay that by over 100 K. Near or below the simulated amounts of N*, DFT's layers rebuild the face or react, so their saturation is unsure, and a real face may go on reacting.", "rev-vdW-DF2": 398.0, "r²SCAN+rVV10": 348.0, "optB88-vdW": 398.0, "RPBE": 698.0}, {"member": "[Cu(iPr-amd)]2", "note": "No temperature can be given in RPBE. Perhaps lower in rev-vdW-DF2, r²SCAN+rVV10 and optB88-vdW. As the precursor lands, a ligand already lets go of much of its hold on the metal, so its binding includes that, and its first barriers aren't those of the whole molecule. Whether a search finds such a form is partly chance, and can make similar precursors' binding differ by over 2 eV. The precursor's carbon has no sink in the model's main runs, so any that stays shuts the face, and limits the growth by assumption. A lack of deposition by the precursor alone, or a window's upper end, is therefore no sign that it's stable. In the other limit, if its carbon can also become graphite with no barrier, which may be too easy, the precursor alone first goes on depositing at 50 °C in rev-vdW-DF2. Only bare C atoms and chains become graphite, so any other fragments can jam the face, and delay that by over 100 K. Near or below the simulated amounts of N*, DFT's layers rebuild the face or react, so their saturation is unsure, and a real face may go on reacting.", "rev-vdW-DF2": 323.0, "r²SCAN+rVV10": 323.0, "optB88-vdW": 323.0}], "agreement": {"margin": 25.0, "all methods but RPBE": {"on_each_member's_sign": {"agree": 7, "disagree": 0}, "on_each_pair's_order": {"agree": 11, "disagree": 0, "too_close_to_tell": 10}}, "all methods": {"on_each_member's_sign": {"agree": 7, "disagree": 0}, "on_each_pair's_order": {"agree": 11, "disagree": 0, "too_close_to_tell": 10}}, "r²SCAN+rVV10 against rev-vdW-DF2": {"on_each_member's_sign": {"agree": 7, "disagree": 0}, "on_each_pair's_order": {"agree": 11, "disagree": 0, "too_close_to_tell": 10}, "mean_difference": -7.14, "mean_absolute_difference_as_percent_of_the_mean_size": 1.6, "mean_absolute_difference_in_changes_between_members_as_percent_of_their_mean_size": 7.6}, "optB88-vdW against rev-vdW-DF2": {"on_each_member's_sign": {"agree": 7, "disagree": 0}, "on_each_pair's_order": {"agree": 15, "disagree": 0, "too_close_to_tell": 6}, "mean_difference": 0.0, "mean_absolute_difference_as_percent_of_the_mean_size": 0.0, "mean_absolute_difference_in_changes_between_members_as_percent_of_their_mean_size": 0.0}}}, {"quantity": "the width of the film's window of self-limited growth up to 400 °C, in K (25 for each temperature in it)", "methods_and_checks": ["Our own mean-field simulations of thermal ALD on one face of the film, every 25 °C from 50 to 650 °C, with rate constants from plane-wave DFT: rev-vdW-DF2's structures and vibrations, and each functional's single points. Doses are 10 Pa of the precursor for 2 s and 100 Pa of each co-reactant for 10 s. optB88-vdW is close kin to rev-vdW-DF2, and RPBE has no dispersion, which can give a molecule a false barrier to landing. The model has only the film's own surface and buries free carbon only where a quantity says so, so it can miss the decomposition that ends a real window. It assumes that by-products never return, so that an uphill cycle can run, that a dose of Si or B limits itself, and that just one layer of a compound film can react in a cycle, and mixes freely. It also assumes that H and a co-reactant's own species don't crowd the precursor's, though in DFT's layers they do. Many windows rest on that, so a note gives rev-vdW-DF2's value with shared crowding where it differs. Each cycle has its own list of steps, whose choice can change a carbon-bearing precursor's growth hundreds of times, and decide whether there is any. A full layer can jam, since a step's products need their whole size in it, which can give a false lack of growth. Growth can be very sensitive to those sizes: making one residue 7% smaller cut one cycle's a hundredfold, and giving fragments that differ only in H their own sizes, in place of one, moved some onsets by over 200 K, in several functionals alike. Growth counts as the film's where it's near its composition, the precursor doesn't go on depositing with its residues, and no one foreign solid stays favoured, with over one atom a nm² of its foreign elements on the face, through all the doses (in unlimited growth, the precursor's) of the last cycle, or of most of the last ones where they swing. One usually is after some dose, so a real film may be impure. Growth doesn't count as self-limited where a longer dose of the precursor, or of a co-reactant with Al or Zn, was found to raise the deposit steeply, to several layers. All four functionals put every checked deposition from a halide, a carbonyl or RuO4 too far uphill, by about half of its enthalpy's mean size, so a lack of growth, or etching, may be false even where they agree. This model missed our pass mark against published processes (70% of each outcome right, and temperatures within 50 K, better than guessing their median and 75% in order). So did an earlier version, whose cases guided its changes. It ran at its own doses, on flat faces, and is fitted to no case, but wasn't built blind to any. Growth counted, self-limited or not, at any temperature that the paper tried, unless one foreign solid stayed favoured. The figures are rev-vdW-DF2's. Its new cases are too few for a pass. Of 6 processes that grew the metal, it grew it in 3, but all of those are just old cases with one more dose. In 6 that grew an oxide or a nitride, it grew no metal, but nothing else either. For 7 precursors, its temperatures of decomposition were a mean 219 K from the published ones (42% of the absolute temperature; +162 K with its sign), or 120 K (23%; +40 K) if their carbon can become graphite, against 85 K for guessing their median. Many of the published ones are only upper bounds, and one is disputed. On the old cases, which are no test of the changes, it grew the metal in 19 of the 24 that did (RPBE in 4, and rev-vdW-DF2 in 2 if every adsorbate crowds every other), and wrongly in 3 of the 11 that didn't. It was off by 78 K (16%; +58 K) in 18 lowest reported temperatures of growth, against 47 K for guessing, and by 267 K (50%; +255 K) in 8 of decomposition, or 126 K (24%; +37 K) with graphite, against 86 K. Temperatures outside 50 to 650 °C count as those ends, and without graphite 9 of the 15 precursors didn't decompose below 650 °C. Most of the processes that grew the metal burn the ligands of Ru, Rh or Ir, and none confirms the model's growth from a chloride, or of a silicide or an aluminide. The model also missed our pass mark on published processes for Co, Cu, Ni, Pt, W and four nitrides, with no silicide or aluminide among them. They were listed beforehand, but the model was then changed after runs on closely related cycles, and a few weren't calculated. In rev-vdW-DF2 it grew the metal in 13 of 15 that did (7 if every adsorbate crowds every other, and 4 in RPBE), though two of those were only a Cu precursor's own decomposition. The count stayed at 13 until more of nitrogen's steps were added, which made it 14, but that came after these results had been seen, so the gain is no test. It grew the metal in just 2 of 12 more that had been set aside as poorer tests. It grew a conducting nitride in 2 of 10 that did, and only from 450 °C. Of 28 that gave an oxide, another nitride or nothing, it wrongly grew the conductor in 11 (4 with that crowding), and nothing in 14. With O₂ or O₃ as the only co-reactant, all 12 processes of Co, Cu, Ni and W really gave oxides, but it gave the metal in 7. It was off by a mean 122 K (23% of the absolute temperature; +89 K with its sign) in 11 lowest reported temperatures of growth, most of all on the nitrides, against 79 K for guessing their median. In 11 temperatures of decomposition, many only bounds and none on Cu or Ni, it was off by 264 K (51%; +264 K), or 135 K (26%; +84 K) with graphite, against 66 K. Those figures count as 650 °C the 2 that didn't grow below that, and the 7 that didn't decompose (1 with graphite)."], "members": [{"member": "Cu(P(CH3)3)(acac)", "note": "With O2 or O3 alone, all 12 checked published processes of Co, Cu, Ni and W gave oxides, which can't grow in these cycles, so the growth of metallic Cu is probably false. At 200 °C in r²SCAN+rVV10 the deposit rises in step with the precursor's dose, though the precursor alone deposits almost nothing. That run has only the shared steps, and may crowd the precursor's own O, N or Si differently, so either result may be false. The precursor's carbon has no sink in the model's main runs, so any that stays shuts the face, and limits the growth by assumption. A lack of deposition by the precursor alone, or a window's upper end, is therefore no sign that it's stable. In the other limit, if its carbon can also become graphite with no barrier, which may be too easy, the precursor alone first goes on depositing at 50 °C in rev-vdW-DF2. Only bare C atoms and chains become graphite, so any other fragments can jam the face, and delay that by over 100 K. Near or below the simulated amounts of O*, DFT's layers rebuild the face or react, so their saturation is unsure, and a real face may go on reacting.", "rev-vdW-DF2": 0.0, "r²SCAN+rVV10": 0.0, "optB88-vdW": 0.0, "RPBE": 0.0}, {"member": "Cu(P(CH3)3)Cp", "note": "With shared crowding, 0 K. At 300 °C rev-vdW-DF2 favours solid C after Cu(P(CH3)3)Cp, by 1.86 eV an atom; and CuO after O2, by 0.33 eV an atom. The model keeps such atoms on top, for another dose to remove, so a real film may be less pure, or that solid. With O2 or O3 alone, all 12 checked published processes of Co, Cu, Ni and W gave oxides, which can't grow in these cycles, so the growth of metallic Cu is probably false. As the precursor lands, a ligand already lets go of much of its hold on the metal, so its binding includes that, and its first barriers aren't those of the whole molecule. Whether a search finds such a form is partly chance, and can make similar precursors' binding differ by over 2 eV. The precursor's carbon has no sink in the model's main runs, so any that stays shuts the face, and limits the growth by assumption. A lack of deposition by the precursor alone, or a window's upper end, is therefore no sign that it's stable. In the other limit, if its carbon can also become graphite with no barrier, which may be too easy, the precursor alone first goes on depositing at 400 °C in rev-vdW-DF2. Only bare C atoms and chains become graphite, so any other fragments can jam the face, and delay that by over 100 K. Near or below the simulated amounts of O*, DFT's layers rebuild the face or react, so their saturation is unsure, and a real face may go on reacting.", "rev-vdW-DF2": 225.0, "r²SCAN+rVV10": 200.0, "optB88-vdW": 150.0, "RPBE": 0.0}, {"member": "Cu(acac)2", "note": "With shared crowding, 0 K. At 225 °C rev-vdW-DF2 favours solid C after Cu(acac)2, by 1.48 eV an atom; and CuO after O2, by 0.36 eV an atom. The model keeps such atoms on top, for another dose to remove, so a real film may be less pure, or that solid. With O2 or O3 alone, all 12 checked published processes of Co, Cu, Ni and W gave oxides, which can't grow in these cycles, so the growth of metallic Cu is probably false. At 275 to 325 °C in rev-vdW-DF2; 300 to 350 °C in r²SCAN+rVV10; 325 to 350 °C in optB88-vdW the deposit rises in step with the precursor's dose, though the precursor alone deposits almost nothing. That run has only the shared steps, and may crowd the precursor's own O, N or Si differently, so either result may be false. As the precursor lands, a ligand already lets go of much of its hold on the metal, so its binding includes that, and its first barriers aren't those of the whole molecule. Whether a search finds such a form is partly chance, and can make similar precursors' binding differ by over 2 eV. The precursor's carbon has no sink in the model's main runs, so any that stays shuts the face, and limits the growth by assumption. A lack of deposition by the precursor alone, or a window's upper end, is therefore no sign that it's stable. In the other limit, if its carbon can also become graphite with no barrier, which may be too easy, the precursor alone first goes on depositing at 450 °C in rev-vdW-DF2. Only bare C atoms and chains become graphite, so any other fragments can jam the face, and delay that by over 100 K. Near or below the simulated amounts of O*, DFT's layers rebuild the face or react, so their saturation is unsure, and a real face may go on reacting.", "rev-vdW-DF2": 175.0, "r²SCAN+rVV10": 150.0, "optB88-vdW": 200.0, "RPBE": 0.0}, {"member": "Cu(dmap)2", "note": "Published ALD with this precursor runs at 80 to 175 °C, so any deposition by itself there, and the unlimited growth that follows from it, are probably false. With O2 or O3 alone, all 12 checked published processes of Co, Cu, Ni and W gave oxides, which can't grow in these cycles, so the growth of metallic Cu is probably false. As the precursor lands, a ligand already lets go of much of its hold on the metal, so its binding includes that, and its first barriers aren't those of the whole molecule. Whether a search finds such a form is partly chance, and can make similar precursors' binding differ by over 2 eV. The precursor's carbon has no sink in the model's main runs, so any that stays shuts the face, and limits the growth by assumption. A lack of deposition by the precursor alone, or a window's upper end, is therefore no sign that it's stable. In the other limit, if its carbon can also become graphite with no barrier, which may be too easy, the precursor alone first goes on depositing at 50 °C in rev-vdW-DF2. Only bare C atoms and chains become graphite, so any other fragments can jam the face, and delay that by over 100 K. Near or below the simulated amounts of O*, DFT's layers rebuild the face or react, so their saturation is unsure, and a real face may go on reacting.", "rev-vdW-DF2": 0.0, "r²SCAN+rVV10": 0.0, "optB88-vdW": 0.0, "RPBE": 0.0}, {"member": "Cu(hfac)(cod)", "note": "With O2 or O3 alone, all 12 checked published processes of Co, Cu, Ni and W gave oxides, which can't grow in these cycles, so the growth of metallic Cu is probably false. As the precursor lands, a ligand already lets go of much of its hold on the metal, so its binding includes that, and its first barriers aren't those of the whole molecule. Whether a search finds such a form is partly chance, and can make similar precursors' binding differ by over 2 eV. The precursor's carbon has no sink in the model's main runs, so any that stays shuts the face, and limits the growth by assumption. A lack of deposition by the precursor alone, or a window's upper end, is therefore no sign that it's stable. In the other limit, if its carbon can also become graphite with no barrier, which may be too easy, the precursor alone first goes on depositing at 50 °C in rev-vdW-DF2. Only bare C atoms and chains become graphite, so any other fragments can jam the face, and delay that by over 100 K. Near or below the simulated amounts of O*, DFT's layers rebuild the face or react, so their saturation is unsure, and a real face may go on reacting.", "rev-vdW-DF2": 0.0, "r²SCAN+rVV10": 0.0, "optB88-vdW": 0.0, "RPBE": 0.0}, {"member": "Cu(hfac)(vtms)", "note": "With O2 or O3 alone, all 12 checked published processes of Co, Cu, Ni and W gave oxides, which can't grow in these cycles, so the growth of metallic Cu is probably false. The precursor's carbon has no sink in the model's main runs, so any that stays shuts the face, and limits the growth by assumption. A lack of deposition by the precursor alone, or a window's upper end, is therefore no sign that it's stable. In the other limit, if its carbon can also become graphite with no barrier, which may be too easy, the precursor alone still stops up to 650 °C in rev-vdW-DF2. Other residues, or fragments that don't reach bare C, can still shut the face, so that is no sign of stability either. Near or below the simulated amounts of O*, DFT's layers rebuild the face or react, so their saturation is unsure, and a real face may go on reacting.", "rev-vdW-DF2": 0.0, "r²SCAN+rVV10": 0.0, "optB88-vdW": 0.0, "RPBE": 0.0}, {"member": "Cu(hfac)2", "note": "With O2 or O3 alone, all 12 checked published processes of Co, Cu, Ni and W gave oxides, which can't grow in these cycles, so the growth of metallic Cu is probably false. As the precursor lands, a ligand already lets go of much of its hold on the metal, so its binding includes that, and its first barriers aren't those of the whole molecule. Whether a search finds such a form is partly chance, and can make similar precursors' binding differ by over 2 eV. The precursor's carbon has no sink in the model's main runs, so any that stays shuts the face, and limits the growth by assumption. A lack of deposition by the precursor alone, or a window's upper end, is therefore no sign that it's stable. In the other limit, if its carbon can also become graphite with no barrier, which may be too easy, the precursor alone still stops up to 650 °C in rev-vdW-DF2. Other residues, or fragments that don't reach bare C, can still shut the face, so that is no sign of stability either. Near or below the simulated amounts of O*, DFT's layers rebuild the face or react, so their saturation is unsure, and a real face may go on reacting.", "rev-vdW-DF2": 0.0, "r²SCAN+rVV10": 0.0, "optB88-vdW": 0.0, "RPBE": 0.0}, {"member": "[Cu(Me-amd)]2", "note": "With O2 or O3 alone, all 12 checked published processes of Co, Cu, Ni and W gave oxides, which can't grow in these cycles, so the growth of metallic Cu is probably false. As the precursor lands, a ligand already lets go of much of its hold on the metal, so its binding includes that, and its first barriers aren't those of the whole molecule. Whether a search finds such a form is partly chance, and can make similar precursors' binding differ by over 2 eV. The precursor's carbon has no sink in the model's main runs, so any that stays shuts the face, and limits the growth by assumption. A lack of deposition by the precursor alone, or a window's upper end, is therefore no sign that it's stable. In the other limit, if its carbon can also become graphite with no barrier, which may be too easy, the precursor alone first goes on depositing at 125 °C in rev-vdW-DF2. Only bare C atoms and chains become graphite, so any other fragments can jam the face, and delay that by over 100 K. Near or below the simulated amounts of N* and O*, DFT's layers rebuild the face or react, so their saturation is unsure, and a real face may go on reacting.", "rev-vdW-DF2": 0.0, "r²SCAN+rVV10": 0.0, "optB88-vdW": 0.0, "RPBE": 0.0}, {"member": "[Cu(iPr-amd)]2", "note": "With O2 or O3 alone, all 12 checked published processes of Co, Cu, Ni and W gave oxides, which can't grow in these cycles, so the growth of metallic Cu is probably false. As the precursor lands, a ligand already lets go of much of its hold on the metal, so its binding includes that, and its first barriers aren't those of the whole molecule. Whether a search finds such a form is partly chance, and can make similar precursors' binding differ by over 2 eV. The precursor's carbon has no sink in the model's main runs, so any that stays shuts the face, and limits the growth by assumption. A lack of deposition by the precursor alone, or a window's upper end, is therefore no sign that it's stable. In the other limit, if its carbon can also become graphite with no barrier, which may be too easy, the precursor alone first goes on depositing at 50 °C in rev-vdW-DF2. Only bare C atoms and chains become graphite, so any other fragments can jam the face, and delay that by over 100 K. At 250 °C in rev-vdW-DF2; 250 °C in optB88-vdW the cycles don't settle, but swing, and their mean is given. Such swings need the model's uniform layer, and may not be real. Near or below the simulated amounts of N* and O*, DFT's layers rebuild the face or react, so their saturation is unsure, and a real face may go on reacting.", "rev-vdW-DF2": 0.0, "r²SCAN+rVV10": 0.0, "optB88-vdW": 0.0, "RPBE": 0.0}, {"member": "[CuCl]3", "note": "With O2 or O3 alone, all 12 checked published processes of Co, Cu, Ni and W gave oxides, which can't grow in these cycles, so the growth of metallic Cu is probably false. For this halide the functionals may err downhill. rev-vdW-DF2's enthalpy of 1/4 [CuCl]4(g) → Cu(s) + 1/2 Cl2(g) at 25 °C is 0.72 eV, 28% under ωB97M-V's 1.00 (which uses the metal's measured sublimation), and optB88-vdW's is near it. So their growth, above all by the precursor alone, may be false or begin too cold. In rev-vdW-DF2 CuCl's dose is over 10,000 times its vapour pressure at 50 °C, so it would probably just condense there. The model doesn't let it, so any growth there may be false. Near or below the simulated amounts of O*, DFT's layers rebuild the face or react, so their saturation is unsure, and a real face may go on reacting.", "rev-vdW-DF2": 0.0, "r²SCAN+rVV10": 0.0, "optB88-vdW": 0.0, "RPBE": 0.0}, {"member": "[CuI]3", "note": "With O2 or O3 alone, all 12 checked published processes of Co, Cu, Ni and W gave oxides, which can't grow in these cycles, so the growth of metallic Cu is probably false. For this halide the functionals may err downhill. rev-vdW-DF2's enthalpy of 1/4 [CuI]4(g) → Cu(s) + 1/2 I2(g) at 25 °C is 0.16 eV, 62% under ωB97M-V's 0.42 (which uses the metal's measured sublimation), and optB88-vdW's is near it. So their growth, above all by the precursor alone, may be false or begin too cold. In rev-vdW-DF2 CuI's dose is over 10,000 times its vapour pressure at 50 to 175 °C, so it would probably just condense there. The model doesn't let it, so any growth there may be false. Near or below the simulated amounts of O*, DFT's layers rebuild the face or react, so their saturation is unsure, and a real face may go on reacting.", "rev-vdW-DF2": 0.0, "r²SCAN+rVV10": 0.0, "optB88-vdW": 0.0, "RPBE": 0.0}], "agreement": {"margin": 25.0, "all methods but RPBE": {"on_each_member's_sign": {"agree": 2, "disagree": 0, "too_close_to_tell": 9}, "on_each_pair's_order": {"agree": 18, "disagree": 1, "too_close_to_tell": 36}}, "all methods": {"on_each_member's_sign": {"agree": 0, "disagree": 0, "too_close_to_tell": 11}, "on_each_pair's_order": {"agree": 0, "disagree": 1, "too_close_to_tell": 54}}, "r²SCAN+rVV10 against rev-vdW-DF2": {"on_each_member's_sign": {"agree": 2, "disagree": 0, "too_close_to_tell": 9}, "on_each_pair's_order": {"agree": 19, "disagree": 0, "too_close_to_tell": 36}, "mean_difference": -4.55, "mean_absolute_difference_as_percent_of_the_mean_size": 12.5, "mean_absolute_difference_in_changes_between_members_as_percent_of_their_mean_size": 12.3}, "optB88-vdW against rev-vdW-DF2": {"on_each_member's_sign": {"agree": 2, "disagree": 0, "too_close_to_tell": 9}, "on_each_pair's_order": {"agree": 18, "disagree": 1, "too_close_to_tell": 36}, "mean_difference": -4.55, "mean_absolute_difference_as_percent_of_the_mean_size": 25.0, "mean_absolute_difference_in_changes_between_members_as_percent_of_their_mean_size": 27.4}, "RPBE against rev-vdW-DF2": {"on_each_member's_sign": {"agree": 0, "disagree": 0, "too_close_to_tell": 11}, "on_each_pair's_order": {"agree": 0, "disagree": 0, "too_close_to_tell": 55}, "mean_difference": -36.4, "mean_absolute_difference_as_percent_of_the_mean_size": 100.0, "mean_absolute_difference_in_changes_between_members_as_percent_of_their_mean_size": 100.0}}}]}